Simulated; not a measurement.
{"material": "R-3m YOF(0001) on R-3c TeO₃(0001)", "family": "junctions of semiconductors and insulators", "design": {"substrate": "TeO3", "film": "YOF", "fit": 1}, "method": "One abrupt interface between two stoichiometric slabs in vacuum, at 0 K, with the film strained to the substrate. Indices are on the axes of each space group's standard setting. Each crystal was relaxed beforehand in r²SCAN+rVV10 in VASP. The learned potential PET-MAD ranked its faces and endings, and with D3 chose the arrangement, and but for magnetic metals and some other magnets set the film's thinning and inner displacements and each slab's far face, which DFT holds as they are. r²SCAN+rVV10 in our DFT code (PAW, 480 eV, dipole correction) relaxed up to 6 Å on each side of the interface, and the same atoms of each slab alone, for up to three pairs of endings. The values are those of the pair with the highest work of separation less the cost of its two cuts, which is the potential's less what the bare slabs gain in DFT. Band edges are those of the unstrained bulk crystals in HSE06, plus any spin–orbit shift from r²SCAN in VASP, lined up by the atoms' potentials in each slab's middle, and followed to the interface along any field there.", "check_against_measurements": {"summary": "The valence offsets were compared with published measurements on 103 pairs, whatever face was measured, and the conduction offsets on 40, many of them derived from measured gaps. They were 0.91 and 0.93 eV off (root mean square). Half of the valence offsets were within 0.38 eV, but 19 missed by over 1 eV, and the worst by 3.9 eV. Sorted afterwards, those with a face that is said to be made neutral by a partly filled plane, or with a warning of a field, did no better than predicting no change, and those with a gap of over 6 eV were about 1.2 eV off. The work and the dipole are unchecked. About a fifth of the library was added after this comparison: most of its magnets, ordered alloys and semimetals, every crystal of over 24 atoms, and those with Pr, Nd or a noble gas.", "properties": {"valence offset": {"bar": "missed, with a mean error in a change of 0.92 eV, against a bar of 0.35 and 1.76 for predicting no change", "least_change_taken_as_resolved": "0.95 eV"}, "conduction offset": {"bar": "missed, with a mean error in a change of 0.70 eV, against a bar of 0.35 and 1.42 for predicting no change", "least_change_taken_as_resolved": "0.95 eV"}}}, "known_limit": "Our DFT code often warns that a k-mesh, which is shifted off Γ, lacks the crystal's symmetry. For 107 bulk crystals with that warning, the HSE06 gaps were within 0.1 eV of VASP's. Its effect on the slabs is untested.", "warnings": ["Nothing tests how far the two crystals would react in time, or whether this interface could be grown. Other faces, endings or oxygen contents can give very different values."], "caution": "Some of these results are doubtful; see the notes after them.", "substrate": {"formula": "TeO3", "space_group": "R-3c", "lattice_lengths_A": [4.883, 4.883, 13.041], "face": "(0001)", "cells_in_the_ending": 2, "outer_planes_before_relaxing": "O₃, Te₂ at 1.1 Å, O₆ at 2.2 Å", "on_the_relaxed_bare_face": "each element's outermost atom lies at a depth of 0.0 Å for O and 1.4 Å for Te", "hse06_gap_eV": 3.15, "r2scan_rvv10_gap_without_spin_orbit_coupling_eV": 2.13, "spin_orbit_coupling_included": true, "bare_ionisation_energy_eV": 11.22, "bare_electron_affinity_eV": 8.08}, "film": {"formula": "YOF", "space_group": "R-3m", "lattice_lengths_A": [3.786, 3.786, 18.832], "face": "(0001)", "cells_in_the_ending": 1, "outer_planes_before_relaxing": "F, Y at 1.0 Å, O at 1.6 Å", "on_the_relaxed_bare_face": "each element's outermost atom lies at a depth of 0.0 Å for F, 1.1 Å for Y and 1.7 Å for O", "note": "The lattice lengths are the unstrained crystal's, and the bare levels the strained film's.", "hse06_gap_eV": 6.66, "r2scan_rvv10_gap_without_spin_orbit_coupling_eV": 5.47, "spin_orbit_coupling_included": true, "bare_ionisation_energy_eV": 7.66, "bare_electron_affinity_eV": 1.0}, "fit": "7 cells of YOF(0001) on 4 of TeO₃(0001), with [41-50] along [11-20], in 82.6 Å² and 270 atoms; the film is strained by −2.5% and −2.5% in the plane and +2.6% along its normal", "values": {"valence_offset_eV": 2.22, "conduction_offset_eV": 5.74, "work_of_separation_J_per_m2": 0.63, "shortest_distance_across_A": 1.9, "interface_dipole_eV": -1.34, "alignment": "staggered (type II), with the lower conduction edge in TeO₃ and the higher valence edge in YOF"}, "standard_errors": {"valence_offset_eV": 0.2, "conduction_offset_eV": 0.2, "interface_dipole_eV": 0.2}, "definitions": {"valence_offset_eV": "The film's valence edge less the substrate's.", "conduction_offset_eV": "The film's conduction edge less the substrate's.", "work_of_separation_J_per_m2": "The energy to part the interface into two relaxed slabs, with the film still strained.", "shortest_distance_across_A": "The shortest distance between an atom of the substrate and one of the film.", "interface_dipole_eV": "How far joining raises the film's levels against the substrate's, from where a common vacuum level puts them.", "standard_errors": "Rough allowances for tied endings, a field in a slab, charge in r²SCAN's bands or a semimetal's gap on the k-mesh. They aren't statistical, and leave out the method's own error."}, "search": ["the learned potential PET-MAD, with D3's dispersion, relaxed 64 placings of 2 pairs of endings, and has a work of separation of 0.84 J/m² for this one", "TeO₃(0001) is made neutral by a partly filled outer plane, and ends, before relaxing and in 2 cells of its face, in O₃, Te₂ at 1.1 Å, O₆ at 2.2 Å", "YOF ends, before relaxing and in one cell of its face, in F, Y at 1.0 Å, O at 1.6 Å"], "other_endings": [], "bonding": "shortest distance across 1.90 Å (F–Te, the film's atom first); contacts within 1.17 times their covalent radii and 0.7 Å of both atoms' shortest: F–Te 1.2 per nm² at 1.90 Å, Y–O 6.1 per nm² at 2.45–2.60 Å", "structure": {"cell_A": [[-4.883, 8.458, 0.0], [-4.883, -8.458, 0.0], [0.0, 0.0, 53.76]], "symbols": "O O O Te Te O O O O O O Te Te O O O O O O Te Te O O O O O O Te Te O O O O O O Te Te O O O O O O Te Te O O O O O O Te Te O O O O O O Te Te O O O O O O Te Te O O O O O O Te Te O O O O O O Te Te O O O O O O Te Te O O O O O O Te Te O O O O O O Te Te O O O O O O Te Te O O O O O O Te Te O O O O O O Te Te O O O O O O Te Te O O O F Y O O Y F F Y O O Y F F Y O O Y F F Y O O Y F F Y O O Y F F Y O O Y F F Y O O Y F F Y O O Y F F Y O O Y F F Y O O Y F F Y O O Y F F Y O O Y F F Y O O Y F F Y O O Y F F Y O O Y F F Y O O Y F F Y O O Y F F Y O O Y F F Y O O Y F F Y O O Y F F Y O O Y F", "substrate_atoms": 144, "positions_from_the_learned_potential_A": [[-0.73, 0.32, 7.59], [-4.53, -7.33, 7.39], [-5.44, -2.26, 7.02], [-4.75, -2.86, 8.57], [-7.47, 1.42, 8.55], [-5.72, -1.55, 9.64], [-8.05, -0.12, 9.5], [-5.76, 1.49, 9.58], [-0.87, -1.47, 9.68], [-3.13, -0.13, 9.42], [-3.25, -2.72, 9.75], [-7.31, -1.47, 10.73], [-2.43, -1.38, 10.83], [-6.47, 2.91, 11.82], [-4.15, 1.36, 11.83], [-6.47, -0.1, 11.81], [-4.03, -1.31, 11.85], [-1.7, -2.81, 11.87], [-1.59, -0.03, 11.85], [-7.31, 4.23, 12.97], [-4.9, -0.0, 12.97], [-3.32, -2.93, 14.05], [-5.57, -1.41, 14.05], [-3.32, 0.11, 14.05], [-5.76, 1.3, 14.05], [-8.01, 2.82, 14.05], [-8.2, 0.11, 14.05], [-4.88, -2.82, 15.14], [-7.32, 1.41, 15.14], [-4.01, 1.52, 16.23], [-1.76, 0.0, 16.23], [-4.01, -1.52, 16.23], [-1.56, -2.71, 16.23], [-6.64, 0.0, 16.23], [-6.45, 2.71, 16.23], [-7.32, -1.41, 17.31], [-2.44, -1.41, 17.31], [-8.2, -0.11, 18.4], [-3.13, -2.82, 18.4], [-0.88, -1.3, 18.4], [-3.32, -0.11, 18.4], [-5.57, 1.41, 18.4], [-5.76, -1.3, 18.4], [-2.44, -4.23, 19.49], [-4.88, 0.0, 19.49], [-1.56, 0.11, 20.58], [-6.64, 2.82, 20.58], [-8.89, 1.3, 20.58], [-6.45, 0.11, 20.58], [-4.2, -1.41, 20.58], [-4.01, 1.3, 20.58], [-4.88, -2.83, 21.66], [-7.33, 1.4, 21.68], [-5.73, -1.5, 22.74], [-8.0, -0.01, 22.84], [-5.72, 1.47, 22.78], [-0.89, -1.46, 22.81], [-3.21, 0.06, 22.75], [-3.29, -2.77, 22.8], [-7.25, -1.46, 23.91], [-2.52, -1.35, 23.81], [-6.46, 2.76, 24.91], [-4.08, 1.44, 24.96], [-6.41, -0.21, 25.09], [-4.07, -1.32, 24.89], [-1.66, -2.72, 24.93], [-1.66, -0.05, 25.07], [-7.2, 4.23, 25.77], [-4.79, 0.12, 26.16], [-3.48, -0.51, 27.26], [-5.96, 1.02, 27.24], [-4.93, -7.63, 27.65], [-3.17, -3.91, 7.59], [-2.09, -3.1, 7.39], [-3.0, 1.97, 7.02], [-2.31, 1.37, 8.57], [-5.03, 5.65, 8.55], [-3.27, 2.68, 9.64], [-5.61, 4.11, 9.5], [-3.31, 5.72, 9.58], [-3.31, -5.7, 9.68], [-5.57, -4.36, 9.42], [-5.7, -6.95, 9.75], [-4.87, 2.76, 10.73], [-4.87, -5.61, 10.83], [-8.91, -1.32, 11.82], [-6.59, -2.87, 11.83], [-4.03, 4.13, 11.81], [-6.47, -5.54, 11.85], [-4.14, -7.04, 11.87], [-4.03, -4.25, 11.85], [-9.75, -0.0, 12.97], [-2.46, 4.23, 12.97], [-0.88, 1.3, 14.05], [-3.13, 2.82, 14.05], [-5.76, -4.12, 14.05], [-3.32, 5.53, 14.05], [-5.57, 7.05, 14.05], [-5.76, 4.34, 14.05], [-2.44, 1.41, 15.14], [-4.88, 5.64, 15.14], [-6.45, -2.71, 16.23], [-4.2, -4.23, 16.23], [-1.56, 2.71, 16.23], [-4.01, -6.94, 16.23], [-4.2, 4.23, 16.23], [-4.01, 6.94, 16.23], [-4.88, 2.82, 17.31], [-4.88, -5.64, 17.31], [-5.76, 4.12, 18.4], [-5.57, -7.05, 18.4], [-3.32, -5.53, 18.4], [-5.76, -4.34, 18.4], [-8.01, -2.82, 18.4], [-3.32, 2.93, 18.4], [-0.0, 0.0, 19.49], [-2.44, 4.23, 19.49], [-4.01, -4.12, 20.58], [-4.2, 7.05, 20.58], [-6.45, 5.53, 20.58], [-4.01, 4.34, 20.58], [-1.76, 2.82, 20.58], [-6.45, -2.93, 20.58], [-2.43, 1.42, 21.63], [-4.89, 5.65, 21.67], [-3.23, 2.78, 22.78], [-5.62, 4.2, 22.76], [-3.36, 5.74, 22.82], [-3.32, -5.72, 22.84], [-5.58, -4.26, 22.79], [-0.89, 1.45, 22.81], [-4.82, 2.8, 23.81], [-4.94, -5.68, 23.89], [-8.81, -1.34, 25.14], [-6.65, -3.0, 24.83], [-4.18, 4.19, 25.01], [-6.4, -5.58, 25.15], [-4.17, -7.06, 25.03], [-4.09, -4.35, 25.24], [-0.07, -0.05, 26.06], [-2.6, 4.19, 26.15], [-3.17, 2.83, 27.25], [-7.25, -2.93, 27.34], [-6.58, 4.34, 27.42], [-2.66, -0.38, 46.74], [-3.35, -2.4, 45.63], [-4.75, -0.79, 45.02], [-3.35, -2.4, 43.33], [-4.05, -4.41, 42.73], [-2.65, -0.38, 41.63], [-1.26, -1.99, 40.27], [-2.65, -0.38, 39.19], [-3.35, -2.4, 38.59], [-2.66, -0.38, 36.87], [-3.35, -2.4, 36.28], [-4.75, -0.78, 35.19], [-3.34, -2.38, 33.83], [-4.03, -4.4, 32.73], [-2.7, -0.39, 32.09], [-1.24, -1.88, 30.32], [-2.81, -0.42, 29.68], [-3.44, -2.52, 28.8], [-4.75, -6.43, 46.74], [-0.56, 0.02, 45.63], [-1.96, 1.63, 45.02], [-0.56, 0.02, 43.33], [-1.26, -1.99, 42.73], [-4.75, -6.42, 41.63], [-8.23, 0.42, 40.27], [-4.75, -6.42, 39.19], [-0.56, 0.02, 38.59], [-4.75, -6.42, 36.87], [-0.56, 0.02, 36.28], [-1.96, 1.63, 35.19], [-0.57, 0.01, 33.8], [-1.26, -1.96, 32.66], [-4.74, -6.41, 32.14], [-8.33, 0.39, 30.39], [-4.71, -6.36, 29.81], [-5.39, 6.86, 27.12], [-4.05, 6.87, 46.74], [-4.75, 4.85, 45.63], [-1.26, -1.99, 45.02], [-4.75, 4.85, 43.33], [-5.45, 2.84, 42.73], [-4.05, 6.87, 41.63], [-7.54, -3.2, 40.27], [-4.05, 6.87, 39.19], [-4.75, 4.85, 38.59], [-4.05, 6.87, 36.87], [-4.75, 4.85, 36.28], [-1.26, -1.99, 35.19], [-4.74, 4.84, 33.81], [-5.43, 2.84, 32.65], [-4.04, 6.83, 32.1], [-7.51, -3.25, 30.47], [-3.97, 6.78, 29.81], [-4.69, 4.86, 28.86], [-6.84, 4.45, 46.74], [-7.54, 2.44, 45.63], [-4.05, -4.41, 45.02], [-7.54, 2.44, 43.33], [-8.24, 0.42, 42.73], [-6.84, 4.45, 41.63], [-5.44, 2.84, 40.27], [-6.84, 4.45, 39.19], [-7.54, 2.44, 38.59], [-6.84, 4.45, 36.87], [-7.54, 2.44, 36.28], [-4.05, -4.41, 35.19], [-7.52, 2.44, 33.81], [-8.25, 0.41, 32.67], [-6.82, 4.5, 32.12], [-5.45, 2.88, 30.43], [-6.82, 4.48, 29.79], [-7.61, 2.45, 28.82], [-6.14, 0.82, 46.74], [-6.84, -1.19, 45.63], [-8.23, 0.42, 45.02], [-6.84, -1.19, 43.33], [-7.54, -3.2, 42.73], [-6.14, 0.83, 41.63], [-4.75, -0.78, 40.27], [-6.14, 0.83, 39.19], [-6.84, -1.19, 38.59], [-6.14, 0.83, 36.87], [-6.84, -1.19, 36.28], [-8.23, 0.42, 35.19], [-6.86, -1.18, 33.82], [-7.54, -3.25, 32.71], [-6.18, 0.84, 32.09], [-4.79, -0.81, 30.44], [-6.19, 0.87, 29.7], [-6.83, -1.14, 28.86], [-5.45, -2.8, 46.74], [-6.14, -4.81, 45.63], [-7.54, -3.2, 45.02], [-6.14, -4.81, 43.33], [-1.96, 1.63, 42.73], [-5.44, -2.8, 41.63], [-4.05, -4.41, 40.27], [-5.44, -2.8, 39.19], [-6.14, -4.81, 38.59], [-5.45, -2.8, 36.87], [-6.14, -4.81, 36.28], [-7.54, -3.2, 35.19], [-6.14, -4.83, 33.83], [-1.96, 1.6, 32.64], [-5.45, -2.8, 32.16], [-4.03, -4.4, 30.51], [-5.46, -2.82, 29.82], [-5.96, -4.81, 28.76], [-3.35, 3.24, 46.74], [-4.05, 1.23, 45.63], [-5.44, 2.84, 45.02], [-4.05, 1.23, 43.33], [-4.75, -0.79, 42.73], [-3.35, 3.24, 41.63], [-1.96, 1.63, 40.27], [-3.35, 3.24, 39.19], [-4.05, 1.23, 38.59], [-3.35, 3.24, 36.87], [-4.05, 1.23, 36.28], [-5.44, 2.84, 35.19], [-4.06, 1.22, 33.8], [-4.78, -0.77, 32.69], [-3.32, 3.19, 32.09], [-1.88, 1.53, 30.32], [-3.31, 3.22, 29.64], [-4.1, 1.26, 29.02]], "relaxed_positions_A": [[-0.73, 0.32, 7.59], [-4.53, -7.33, 7.39], [-5.44, -2.26, 7.02], [-4.75, -2.86, 8.57], [-7.47, 1.42, 8.55], [-5.72, -1.55, 9.64], [-8.05, -0.12, 9.5], [-5.76, 1.49, 9.58], [-0.87, -1.47, 9.68], [-3.13, -0.13, 9.42], [-3.25, -2.72, 9.75], [-7.31, -1.47, 10.73], [-2.43, -1.38, 10.83], [-6.47, 2.91, 11.82], [-4.15, 1.36, 11.83], [-6.47, -0.1, 11.81], [-4.03, -1.31, 11.85], [-1.7, -2.81, 11.87], [-1.59, -0.03, 11.85], [-7.31, 4.23, 12.97], [-4.9, -0.0, 12.97], [-3.32, -2.93, 14.05], [-5.57, -1.41, 14.05], [-3.32, 0.11, 14.05], [-5.76, 1.3, 14.05], [-8.01, 2.82, 14.05], [-8.2, 0.11, 14.05], [-4.88, -2.82, 15.14], [-7.32, 1.41, 15.14], [-4.01, 1.52, 16.23], [-1.76, 0.0, 16.23], [-4.01, -1.52, 16.23], [-1.56, -2.71, 16.23], [-6.64, 0.0, 16.23], [-6.45, 2.71, 16.23], [-7.32, -1.41, 17.31], [-2.44, -1.41, 17.31], [-8.2, -0.11, 18.4], [-3.13, -2.82, 18.4], [-0.88, -1.3, 18.4], [-3.32, -0.11, 18.4], [-5.57, 1.41, 18.4], [-5.76, -1.3, 18.4], [-2.44, -4.23, 19.49], [-4.88, 0.0, 19.49], [-1.56, 0.11, 20.58], [-6.64, 2.82, 20.58], [-8.89, 1.3, 20.58], [-6.45, 0.11, 20.58], [-4.2, -1.41, 20.58], [-4.01, 1.3, 20.58], [-4.88, -2.83, 21.67], [-7.33, 1.4, 21.7], [-5.75, -1.51, 22.71], [-7.98, -0.01, 22.82], [-5.72, 1.5, 22.76], [-0.91, -1.49, 22.79], [-3.18, 0.04, 22.73], [-3.31, -2.75, 22.77], [-7.25, -1.46, 23.91], [-2.52, -1.36, 23.83], [-6.46, 2.79, 24.91], [-4.11, 1.44, 24.93], [-6.4, -0.23, 25.07], [-4.08, -1.31, 24.87], [-1.7, -2.74, 24.94], [-1.62, -0.07, 25.0], [-7.21, 4.22, 25.82], [-4.78, 0.12, 26.17], [-3.41, -0.43, 27.21], [-5.95, 0.99, 27.23], [-4.89, -7.58, 27.58], [-3.17, -3.91, 7.59], [-2.09, -3.1, 7.39], [-3.0, 1.97, 7.02], [-2.31, 1.37, 8.57], [-5.03, 5.65, 8.55], [-3.27, 2.68, 9.64], [-5.61, 4.11, 9.5], [-3.31, 5.72, 9.58], [-3.31, -5.7, 9.68], [-5.57, -4.36, 9.42], [-5.7, -6.95, 9.75], [-4.87, 2.76, 10.73], [-4.87, -5.61, 10.83], [-8.91, -1.32, 11.82], [-6.59, -2.87, 11.83], [-4.03, 4.13, 11.81], [-6.47, -5.54, 11.85], [-4.14, -7.04, 11.87], [-4.03, -4.25, 11.85], [-9.75, -0.0, 12.97], [-2.46, 4.23, 12.97], [-0.88, 1.3, 14.05], [-3.13, 2.82, 14.05], [-5.76, -4.12, 14.05], [-3.32, 5.53, 14.05], [-5.57, 7.05, 14.05], [-5.76, 4.34, 14.05], [-2.44, 1.41, 15.14], [-4.88, 5.64, 15.14], [-6.45, -2.71, 16.23], [-4.2, -4.23, 16.23], [-1.56, 2.71, 16.23], [-4.01, -6.94, 16.23], [-4.2, 4.23, 16.23], [-4.01, 6.94, 16.23], [-4.88, 2.82, 17.31], [-4.88, -5.64, 17.31], [-5.76, 4.12, 18.4], [-5.57, -7.05, 18.4], [-3.32, -5.53, 18.4], [-5.76, -4.34, 18.4], [-8.01, -2.82, 18.4], [-3.32, 2.93, 18.4], [0.0, 0.0, 19.49], [-2.44, 4.23, 19.49], [-4.01, -4.12, 20.58], [-4.2, 7.05, 20.58], [-6.45, 5.53, 20.58], [-4.01, 4.34, 20.58], [-1.76, 2.82, 20.58], [-6.45, -2.93, 20.58], [-2.44, 1.42, 21.65], [-4.89, 5.65, 21.68], [-3.25, 2.75, 22.76], [-5.59, 4.21, 22.76], [-3.36, 5.77, 22.79], [-3.34, -5.74, 22.82], [-5.56, -4.26, 22.76], [-0.89, 1.48, 22.78], [-4.82, 2.81, 23.82], [-4.94, -5.67, 23.89], [-8.81, -1.32, 25.11], [-6.66, -3.01, 24.78], [-4.15, 4.18, 24.98], [-6.39, -5.57, 25.14], [-4.17, -7.07, 24.98], [-4.08, -4.36, 25.2], [-0.06, -0.04, 26.04], [-2.6, 4.2, 26.16], [-3.18, 2.85, 27.22], [-7.28, -2.88, 27.29], [-6.44, 4.35, 27.41], [-2.65, -0.39, 46.7], [-3.35, -2.4, 45.59], [-4.74, -0.79, 44.98], [-3.35, -2.4, 43.29], [-4.05, -4.42, 42.69], [-2.65, -0.39, 41.59], [-1.26, -2.0, 40.24], [-2.65, -0.39, 39.15], [-3.35, -2.4, 38.56], [-2.65, -0.39, 36.83], [-3.35, -2.4, 36.24], [-4.74, -0.79, 35.15], [-3.34, -2.38, 33.8], [-4.03, -4.4, 32.75], [-2.68, -0.4, 32.07], [-1.23, -1.89, 30.3], [-2.79, -0.42, 29.74], [-3.45, -2.52, 28.74], [-4.74, -6.43, 46.7], [-0.56, 0.01, 45.59], [-1.95, 1.62, 44.98], [-0.56, 0.01, 43.29], [-1.26, -2.0, 42.69], [-4.74, -6.43, 41.59], [-8.23, 0.41, 40.24], [-4.74, -6.43, 39.15], [-0.56, 0.01, 38.56], [-4.74, -6.43, 36.83], [-0.56, 0.01, 36.24], [-1.95, 1.62, 35.15], [-0.56, 0.0, 33.77], [-1.26, -1.97, 32.68], [-4.74, -6.42, 32.13], [-8.33, 0.39, 30.37], [-4.7, -6.35, 29.84], [-5.43, 6.91, 27.09], [-4.05, 6.86, 46.7], [-4.74, 4.84, 45.59], [-1.25, -2.0, 44.98], [-4.74, 4.84, 43.29], [-5.44, 2.83, 42.69], [-4.05, 6.86, 41.59], [-7.53, -3.21, 40.24], [-4.05, 6.86, 39.15], [-4.74, 4.84, 38.56], [-4.05, 6.86, 36.83], [-4.74, 4.84, 36.24], [-1.26, -2.0, 35.15], [-4.73, 4.83, 33.78], [-5.43, 2.84, 32.67], [-4.03, 6.82, 32.1], [-7.5, -3.27, 30.46], [-3.96, 6.77, 29.84], [-4.67, 4.85, 28.84], [-6.84, 4.44, 46.7], [-7.53, 2.43, 45.59], [-4.04, -4.42, 44.98], [-7.53, 2.43, 43.29], [-8.23, 0.41, 42.69], [-6.84, 4.44, 41.59], [-5.44, 2.83, 40.24], [-6.84, 4.44, 39.15], [-7.53, 2.43, 38.56], [-6.84, 4.44, 36.83], [-7.53, 2.43, 36.24], [-4.05, -4.42, 35.15], [-7.52, 2.44, 33.78], [-8.24, 0.41, 32.69], [-6.81, 4.5, 32.11], [-5.46, 2.87, 30.43], [-6.82, 4.48, 29.82], [-7.61, 2.47, 28.78], [-6.14, 0.82, 46.7], [-6.84, -1.2, 45.59], [-8.23, 0.41, 44.98], [-6.84, -1.2, 43.29], [-7.53, -3.21, 42.69], [-6.14, 0.82, 41.59], [-4.74, -0.79, 40.24], [-6.14, 0.82, 39.15], [-6.84, -1.2, 38.56], [-6.14, 0.82, 36.83], [-6.84, -1.2, 36.24], [-8.23, 0.41, 35.15], [-6.85, -1.19, 33.79], [-7.53, -3.25, 32.73], [-6.18, 0.83, 32.08], [-4.79, -0.81, 30.44], [-6.19, 0.86, 29.74], [-6.83, -1.15, 28.85], [-5.44, -2.81, 46.7], [-6.14, -4.82, 45.59], [-7.53, -3.21, 44.98], [-6.14, -4.82, 43.29], [-1.95, 1.62, 42.69], [-5.44, -2.81, 41.59], [-4.05, -4.42, 40.24], [-5.44, -2.81, 39.15], [-6.14, -4.82, 38.56], [-5.44, -2.81, 36.83], [-6.14, -4.82, 36.24], [-7.53, -3.21, 35.15], [-6.14, -4.84, 33.8], [-1.95, 1.6, 32.66], [-5.45, -2.81, 32.15], [-4.02, -4.39, 30.51], [-5.45, -2.82, 29.85], [-5.93, -4.79, 28.71], [-3.35, 3.23, 46.7], [-4.05, 1.22, 45.59], [-5.44, 2.83, 44.98], [-4.05, 1.22, 43.29], [-4.74, -0.79, 42.69], [-3.35, 3.23, 41.59], [-1.95, 1.62, 40.24], [-3.35, 3.23, 39.15], [-4.05, 1.22, 38.56], [-3.35, 3.23, 36.83], [-4.05, 1.22, 36.24], [-5.44, 2.83, 35.15], [-4.05, 1.22, 33.77], [-4.77, -0.78, 32.7], [-3.32, 3.18, 32.07], [-1.87, 1.53, 30.3], [-3.32, 3.2, 29.71], [-4.1, 1.25, 29.01]], "largest_force_eV_per_A": 0.054}, "notes_on_the_results": {"warnings": ["The slab of TeO₃ carries a field, by which its levels are put 0.26 eV higher at the interface than in its middle. The values are less sure for that.", "Alone, the slab of TeO₃ has states deep in its gap, as a face that isn't fully reconstructed does. Its bare levels, the dipole and the work may therefore be far from a real surface's, and so may the line-up where the crystals hardly bond.", "In the slab of YOF, the elements' potentials have shifted from the bulk's by amounts that differ by 0.26 eV, and their mean places its edges.", "In r²SCAN's narrower gaps the two crystals' bands overlap, so charge that passes between them may make the offsets too small.", "The joined cell has rearranged, moving an atom of O in TeO₃ by 2.4 Å and an atom of F in YOF by 2.2 Å, and another search could end elsewhere.", "The crystals have begun to react or mix, and the values include that. These atoms have lost at least half of their shortest bonds to their own crystal, and are bonded to the other: 1 F of YOF (from Y to Te).", "Alone, the slab of TeO₃ has rearranged, moving an atom of O by 1.8 Å. Its bare levels are that slab's, and the work is measured against it."]}, "run_times": ["structure search with the learned potential PET-MAD and D3 (270 atoms): 1,127 s on 16 vCPUs (Intel Xeon).", "r²SCAN+rVV10 potentials and edges of a bulk crystal in our DFT code, 2 runs (6 to 8 atoms): 7 to 11 s each on 16 vCPUs (AMD EPYC, Intel Xeon).", "HSE06 band edges of a bulk crystal in our DFT code, 2 runs (6 to 8 atoms): 9 to 11 s each on 16 vCPUs (AMD EPYC).", "r²SCAN+rVV10 relaxation of a slab in our DFT code, 3 runs (126 to 270 atoms): 70 to 664 s each on 16 vCPUs (AMD EPYC).", "r²SCAN+rVV10 single point of a slab in our DFT code (270 atoms): 481 s on 60 vCPUs (AMD EPYC).", "r²SCAN+rVV10 single point of a slab in our DFT code, 2 runs (126 to 144 atoms): 119 to 180 s each on 16 vCPUs (AMD EPYC)."]}